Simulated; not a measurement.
{"material": "Pm-3m SrTiO₃(110) on Ia-3 Dy₂O₃(110)", "family": "junctions of semiconductors and insulators", "design": {"substrate": "Dy2O3", "film": "SrTiO3", "fit": 1}, "method": "One abrupt interface between two stoichiometric slabs in vacuum, at 0 K, with the film strained to the substrate. Indices are on the axes of each space group's standard setting. Each crystal was relaxed beforehand in r²SCAN+rVV10 in VASP. The learned potential PET-MAD ranked its faces and endings, and with D3 chose the arrangement, and but for magnetic metals and some other magnets set the film's thinning and inner displacements and each slab's far face, which DFT holds as they are. r²SCAN+rVV10 in our DFT code (PAW, 480 eV, dipole correction) relaxed up to 6 Å on each side of the interface, and the same atoms of each slab alone, for up to three pairs of endings. The values are those of the pair with the highest work of separation less the cost of its two cuts, which is the potential's less what the bare slabs gain in DFT. Band edges are those of the unstrained bulk crystals in HSE06, plus any spin–orbit shift from r²SCAN in VASP, lined up by the atoms' potentials in each slab's middle, and followed to the interface along any field there.", "check_against_measurements": {"summary": "The valence offsets were compared with published measurements on 103 pairs, whatever face was measured, and the conduction offsets on 40, many of them derived from measured gaps. They were 0.91 and 0.93 eV off (root mean square). Half of the valence offsets were within 0.38 eV, but 19 missed by over 1 eV, and the worst by 3.9 eV. Sorted afterwards, those with a face that is said to be made neutral by a partly filled plane, or with a warning of a field, did no better than predicting no change, and those with a gap of over 6 eV were about 1.2 eV off. The work and the dipole are unchecked. About a fifth of the library was added after this comparison: most of its magnets, ordered alloys and semimetals, every crystal of over 24 atoms, and those with Pr, Nd or a noble gas.", "properties": {"valence offset": {"bar": "missed, with a mean error in a change of 0.92 eV, against a bar of 0.35 and 1.76 for predicting no change", "least_change_taken_as_resolved": "0.95 eV"}, "conduction offset": {"bar": "missed, with a mean error in a change of 0.70 eV, against a bar of 0.35 and 1.42 for predicting no change", "least_change_taken_as_resolved": "0.95 eV"}}}, "known_limit": "Where our DFT code holds a lanthanide's 4f shell in the core, it uses pslibrary's PAW files with an added f projector. That projector was set by agreement with VASP, so a repeat in VASP isn't wholly independent.", "warnings": ["The 4f electrons of Dy are held in the core, as for a trivalent atom, by pslibrary's PAW files with an added f projector that was set by agreement with VASP.", "Only those faces of Dy₂O₃ that have small cells were tried, so it may have one of lower energy.", "Nothing tests how far the two crystals would react in time, or whether this interface could be grown. Other faces, endings or oxygen contents can give very different values."], "caution": "Some of these results are doubtful; see the notes after them.", "substrate": {"formula": "Dy2O3", "space_group": "Ia-3", "lattice_lengths_A": [10.57, 10.57, 10.57], "face": "(110)", "cells_in_the_ending": 1, "outer_planes_before_relaxing": "Dy₃O₃, DyO₃ at 0.4 Å, DyO₃ at 1.9 Å, Dy₃O₂ at 2.2 Å", "on_the_relaxed_bare_face": "each element's outermost atom lies at a depth of 0.0 Å for O and 0.0 Å for Dy", "hse06_gap_eV": 5.49, "r2scan_rvv10_gap_without_spin_orbit_coupling_eV": 4.43, "spin_orbit_coupling_included": true, "bare_ionisation_energy_eV": 5.86, "bare_electron_affinity_eV": 0.37}, "film": {"formula": "SrTiO3", "space_group": "Pm-3m", "lattice_lengths_A": [3.902, 3.902, 3.902], "face": "(110)", "cells_in_the_ending": 1, "outer_planes_before_relaxing": "O, SrTiO at 1.4 Å, O₂ at 2.8 Å (the cut goes through a plane of O₂, and leaves it partly filled, with O)", "on_the_relaxed_bare_face": "each element's outermost atom lies at a depth of 0.0 Å for O, 1.0 Å for Ti and 1.2 Å for Sr", "note": "The lattice lengths are the unstrained crystal's, and the bare levels the strained film's.", "hse06_gap_eV": 3.34, "r2scan_rvv10_gap_without_spin_orbit_coupling_eV": 2.27, "spin_orbit_coupling_included": true, "bare_ionisation_energy_eV": 7.65, "bare_electron_affinity_eV": 4.32}, "fit": "4 cells of SrTiO₃(110) on 1 of Dy₂O₃(110), with [1-1-2] along [1-1-1], in 79.0 Å² and 240 atoms; the film is strained by −4.2% and −4.2% in the plane and +2.8% along its normal", "values": {"valence_offset_eV": 0.04, "conduction_offset_eV": -2.11, "work_of_separation_J_per_m2": 1.37, "shortest_distance_across_A": 2.18, "interface_dipole_eV": 1.84, "alignment": "between types I and II, as the two valence edges are nearly level"}, "standard_errors": {"work_of_separation_J_per_m2": 0.01, "valence_offset_eV": 0.03, "conduction_offset_eV": 0.03, "interface_dipole_eV": 0.13, "shortest_distance_across_A": 0.03}, "definitions": {"valence_offset_eV": "The film's valence edge less the substrate's.", "conduction_offset_eV": "The film's conduction edge less the substrate's.", "work_of_separation_J_per_m2": "The energy to part the interface into two relaxed slabs, with the film still strained.", "shortest_distance_across_A": "The shortest distance between an atom of the substrate and one of the film.", "interface_dipole_eV": "How far joining raises the film's levels against the substrate's, from where a common vacuum level puts them.", "standard_errors": "Rough allowances for tied endings, a field in a slab, charge in r²SCAN's bands or a semimetal's gap on the k-mesh. They aren't statistical, and leave out the method's own error."}, "search": ["the learned potential PET-MAD, with D3's dispersion, relaxed 32 placings of 2 pairs of endings, and has a work of separation of 1.46 J/m² for this one", "Dy₂O₃ ends, before relaxing and in one cell of its face, in Dy₃O₃, DyO₃ at 0.4 Å, DyO₃ at 1.9 Å, Dy₃O₂ at 2.2 Å", "SrTiO₃ ends, before relaxing and in one cell of its face, in O, SrTiO at 1.4 Å, O₂ at 2.8 Å (the cut goes through a plane of O₂, and leaves it partly filled, with O)", "the potential has no spin, and was given Y in place of Dy"], "other_endings": ["in the same DFT with Dy₂O₃ ending in DyO₃, Dy₃O₂ at 0.4 Å, O at 0.6 Å, Dy₃O₃ at 2.1 Å, which ranks 0.01 J/m² behind: valence offset −0.02 eV, conduction offset −2.18 eV, dipole +1.57 eV and work of separation 1.36 J/m², with a bare ionisation energy of 6.06 eV for Dy₂O₃ and O–Dy nearest across (its joined cell's furthest atom, of Sr, moved 1.17 Å)", "another pair of endings ties with the first, in this ranking or in the potential's alone, so its values could have come first"], "bonding": "shortest distance across 2.18 Å (O–Dy, the film's atom first); contacts within 1.17 times their covalent radii and 0.7 Å of both atoms' shortest: O–Dy 5.1 per nm² at 2.18–2.34 Å, Sr–O 7.6 per nm² at 2.57–2.69 Å", "structure": {"cell_A": [[9.154, 0.0, 0.0], [-3.051, 8.63, 0.0], [0.0, 0.0, 51.84]], "symbols": "O Dy O O Dy Dy O O Dy O Dy O O O Dy Dy O O O Dy O Dy O O Dy Dy O O Dy O Dy O O O Dy Dy O O O Dy O Dy O O Dy Dy O O Dy O Dy O O O Dy Dy O O O Dy O Dy O O Dy Dy O O Dy O Dy O O O Dy Dy O O O Dy O Dy O O Dy Dy O O Dy O Dy O O O Dy Dy O O O Dy O Sr Ti O O O Sr Ti O O O Sr Ti O O O Sr Ti O O O Sr Ti O O O Sr Ti O O O Sr Ti O O O Sr Ti O O O Sr Ti O O O Sr Ti O O O Sr Ti O O O Sr Ti O O O Sr Ti O O O Sr Ti O O O Sr Ti O O O Sr Ti O O O Sr Ti O O O Sr Ti O O O Sr Ti O O O Sr Ti O O O Sr Ti O O O Sr Ti O O O Sr Ti O O O Sr Ti O O O Sr Ti O O O Sr Ti O O O Sr Ti O O O Sr Ti O O", "substrate_atoms": 100, "positions_from_the_learned_potential_A": [[0.85, 4.25, 6.77], [4.31, 0.21, 6.96], [3.82, 2.33, 6.84], [6.64, 5.92, 6.99], [1.54, 2.22, 7.14], [4.6, 6.52, 7.17], [2.44, 6.97, 7.03], [-0.66, 1.95, 7.34], [-1.24, 4.16, 7.32], [2.26, 0.02, 7.38], [1.72, 5.34, 8.49], [5.24, 7.82, 8.72], [5.24, 0.81, 8.79], [4.03, 5.22, 8.76], [4.4, 2.99, 8.88], [-1.71, 7.25, 8.8], [6.59, 3.38, 9.02], [2.08, 3.1, 9.06], [-0.47, 5.39, 9.02], [7.47, 1.25, 9.13], [-0.73, 8.53, 10.44], [4.37, 6.62, 10.56], [2.05, 6.43, 10.51], [-0.46, 2.31, 10.7], [-1.51, 4.32, 10.78], [1.52, 8.63, 10.79], [6.58, 6.33, 10.84], [4.05, 2.21, 11.0], [1.73, 2.02, 11.0], [6.84, 0.07, 11.1], [-1.33, 7.41, 12.4], [6.58, 3.23, 12.48], [4.05, 5.57, 12.49], [-0.47, 5.25, 12.56], [1.72, 5.67, 12.64], [7.82, 1.36, 12.64], [2.05, 3.46, 12.72], [0.85, 7.83, 12.8], [0.85, 0.8, 12.81], [4.38, 3.38, 12.88], [3.9, 8.62, 14.19], [7.43, 4.45, 14.27], [-2.32, 6.71, 14.28], [3.78, 1.84, 14.42], [4.58, 6.47, 14.51], [1.53, 2.16, 14.51], [-0.73, 2.48, 14.6], [2.32, 6.24, 14.74], [1.72, 8.49, 14.75], [5.25, 4.32, 14.83], [7.82, 0.94, 16.14], [2.2, 3.51, 16.21], [-0.85, 5.11, 16.22], [1.0, 0.86, 16.3], [-1.72, 7.27, 16.38], [4.38, 2.96, 16.38], [0.47, 7.7, 16.46], [5.11, 7.37, 16.53], [5.63, 1.09, 16.54], [1.33, 5.53, 16.62], [5.38, 4.23, 17.93], [1.33, 2.3, 18.01], [8.16, 2.11, 18.02], [2.58, 6.61, 18.16], [4.58, 0.0, 18.25], [-1.53, 4.32, 18.25], [3.53, 2.02, 18.34], [-2.05, 6.52, 18.48], [4.77, 6.33, 18.49], [0.73, 4.4, 18.57], [4.77, 3.09, 19.9], [0.47, 7.55, 19.96], [1.01, 1.26, 19.96], [5.62, 0.92, 20.07], [7.83, 1.35, 20.09], [1.72, 5.67, 20.13], [5.1, 7.78, 20.19], [6.96, 3.51, 20.25], [3.89, 5.12, 20.27], [-1.73, 7.7, 20.33], [0.87, 4.28, 21.71], [4.37, 0.13, 21.81], [3.77, 2.37, 21.77], [6.81, 6.17, 21.87], [1.53, 2.15, 22.05], [4.54, 6.45, 22.03], [2.29, 6.8, 22.09], [8.45, 1.84, 22.18], [-1.35, 4.19, 22.22], [-0.86, 8.62, 22.32], [1.68, 5.19, 23.65], [5.24, 7.7, 23.87], [5.12, 0.72, 23.91], [3.91, 5.1, 23.59], [4.4, 3.02, 23.85], [-1.72, 7.3, 23.75], [6.58, 3.23, 23.69], [2.03, 2.95, 24.14], [-0.58, 5.43, 24.04], [7.3, 1.13, 23.88], [2.32, 0.07, 45.07], [7.49, 4.14, 43.88], [-1.56, 7.53, 44.06], [-0.3, 6.08, 44.3], [6.65, 6.2, 42.6], [-1.01, 8.3, 42.49], [-0.17, 6.26, 41.09], [5.95, 5.21, 41.16], [7.43, 4.06, 41.16], [-0.95, 8.4, 39.72], [6.68, 6.24, 39.72], [7.45, 4.08, 38.3], [-1.71, 7.32, 38.3], [-0.18, 6.24, 38.3], [6.68, 6.24, 36.88], [-0.95, 8.4, 36.88], [-0.18, 6.24, 35.47], [5.92, 5.16, 35.47], [7.45, 4.08, 35.47], [-0.95, 8.4, 34.05], [6.68, 6.24, 34.05], [7.45, 4.08, 32.63], [-1.71, 7.32, 32.63], [-0.18, 6.24, 32.63], [6.7, 6.29, 31.11], [-0.93, 8.46, 31.29], [-0.17, 6.27, 30.0], [5.94, 5.18, 29.69], [7.46, 4.09, 29.9], [-1.17, 8.14, 28.68], [6.46, 5.84, 28.01], [7.48, 4.09, 25.99], [-1.73, 7.31, 27.22], [-0.3, 6.11, 27.02], [-1.1, 8.25, 25.7], [2.32, 6.54, 45.07], [1.38, 1.99, 43.88], [1.49, 5.38, 44.06], [2.76, 3.92, 44.3], [0.55, 4.04, 42.6], [2.04, 6.15, 42.49], [2.88, 4.1, 41.09], [-0.15, 3.06, 41.16], [1.32, 1.9, 41.16], [2.11, 6.24, 39.72], [0.58, 4.08, 39.72], [1.34, 1.92, 38.3], [1.34, 5.16, 38.3], [2.87, 4.08, 38.3], [0.58, 4.08, 36.88], [2.11, 6.24, 36.88], [2.87, 4.08, 35.47], [-0.18, 3.0, 35.47], [1.34, 1.92, 35.47], [2.11, 6.24, 34.05], [0.58, 4.08, 34.05], [1.34, 1.92, 32.63], [1.34, 5.16, 32.63], [2.87, 4.08, 32.63], [0.62, 4.11, 31.1], [2.14, 6.28, 31.3], [2.89, 4.12, 30.0], [-0.17, 3.04, 29.69], [1.36, 1.95, 29.75], [1.89, 5.98, 28.7], [0.27, 3.75, 27.98], [1.37, 1.92, 26.4], [1.35, 5.18, 27.21], [2.75, 3.88, 27.12], [2.0, 6.1, 25.71], [-0.74, 2.23, 45.07], [4.43, 6.3, 43.88], [7.6, 1.06, 44.06], [5.81, 8.24, 44.3], [3.6, 8.35, 42.6], [8.14, 1.83, 42.49], [5.93, 8.42, 41.09], [2.9, 7.37, 41.16], [4.38, 6.21, 41.16], [8.21, 1.92, 39.72], [3.63, 8.4, 39.72], [4.39, 6.24, 38.3], [7.45, 0.85, 38.3], [5.92, 8.4, 38.3], [3.63, 8.4, 36.88], [8.21, 1.92, 36.88], [5.92, 8.4, 35.47], [2.87, 7.32, 35.47], [4.39, 6.24, 35.47], [8.21, 1.92, 34.05], [3.63, 8.4, 34.05], [4.39, 6.24, 32.63], [7.45, 0.85, 32.63], [5.92, 8.4, 32.63], [3.66, 8.42, 31.13], [8.26, 1.95, 31.29], [5.93, 8.43, 30.0], [2.88, 7.33, 29.71], [4.4, 6.24, 29.83], [7.99, 1.66, 28.69], [3.33, 8.08, 28.04], [4.38, 6.24, 25.87], [7.44, 0.84, 27.22], [5.72, 8.15, 27.0], [8.2, 1.78, 25.76], [5.37, 4.38, 45.07], [1.38, 8.46, 43.88], [4.55, 3.22, 44.06], [5.81, 1.76, 44.3], [3.6, 1.88, 42.6], [5.09, 3.99, 42.49], [5.93, 1.95, 41.09], [2.9, 0.9, 41.16], [1.32, 8.37, 41.16], [5.16, 4.08, 39.72], [3.63, 1.92, 39.72], [1.34, 8.4, 38.3], [4.39, 3.0, 38.3], [5.92, 1.92, 38.3], [3.63, 1.92, 36.88], [5.16, 4.08, 36.88], [5.92, 1.92, 35.47], [2.87, 0.85, 35.47], [1.34, 8.4, 35.47], [5.16, 4.08, 34.05], [3.63, 1.92, 34.05], [1.34, 8.4, 32.63], [4.39, 3.0, 32.63], [5.92, 1.92, 32.63], [3.65, 1.96, 31.11], [5.19, 4.13, 31.32], [5.95, 1.93, 30.05], [2.88, 0.86, 29.72], [1.33, 8.38, 29.88], [5.01, 3.74, 28.76], [3.44, 1.5, 28.0], [1.29, 8.36, 26.28], [4.44, 3.01, 27.26], [5.79, 1.69, 26.83], [5.06, 3.98, 25.87]], "relaxed_positions_A": [[0.85, 4.25, 6.77], [4.31, 0.21, 6.96], [3.82, 2.33, 6.84], [6.64, 5.92, 6.99], [1.54, 2.22, 7.14], [4.6, 6.52, 7.17], [2.44, 6.97, 7.03], [-0.66, 1.95, 7.34], [-1.24, 4.16, 7.32], [2.26, 0.02, 7.38], [1.72, 5.34, 8.49], [5.24, 7.82, 8.72], [5.24, 0.81, 8.79], [4.03, 5.22, 8.76], [4.4, 2.99, 8.88], [-1.71, 7.25, 8.8], [6.59, 3.38, 9.02], [2.08, 3.1, 9.06], [-0.47, 5.39, 9.02], [7.47, 1.25, 9.13], [-0.73, 8.53, 10.44], [4.37, 6.62, 10.56], [2.05, 6.43, 10.51], [-0.46, 2.31, 10.7], [-1.51, 4.32, 10.78], [1.52, 8.63, 10.79], [6.58, 6.33, 10.84], [4.05, 2.21, 11.0], [1.73, 2.02, 11.0], [6.84, 0.07, 11.1], [-1.33, 7.41, 12.4], [6.58, 3.23, 12.48], [4.05, 5.57, 12.49], [-0.47, 5.25, 12.56], [1.72, 5.67, 12.64], [7.82, 1.36, 12.64], [2.05, 3.46, 12.72], [0.85, 7.83, 12.8], [0.85, 0.8, 12.81], [4.38, 3.38, 12.88], [3.9, 8.62, 14.19], [7.43, 4.45, 14.27], [-2.32, 6.71, 14.28], [3.78, 1.84, 14.42], [4.58, 6.47, 14.51], [1.53, 2.16, 14.51], [-0.73, 2.48, 14.6], [2.32, 6.24, 14.74], [1.72, 8.49, 14.75], [5.25, 4.32, 14.83], [7.82, 0.94, 16.14], [2.2, 3.51, 16.21], [-0.85, 5.11, 16.22], [1.0, 0.86, 16.3], [-1.72, 7.27, 16.38], [4.38, 2.96, 16.38], [0.47, 7.7, 16.46], [5.11, 7.37, 16.53], [5.63, 1.09, 16.54], [1.33, 5.53, 16.62], [5.38, 4.23, 17.93], [1.33, 2.3, 18.01], [8.16, 2.11, 18.02], [2.58, 6.61, 18.16], [4.58, 0.0, 18.25], [-1.53, 4.32, 18.25], [3.53, 2.02, 18.34], [-2.05, 6.52, 18.48], [4.77, 6.33, 18.49], [0.73, 4.4, 18.57], [4.77, 3.1, 19.88], [0.47, 7.55, 19.96], [1.01, 1.26, 19.96], [5.62, 0.93, 20.07], [7.83, 1.35, 20.08], [1.72, 5.67, 20.12], [5.1, 7.78, 20.17], [6.96, 3.51, 20.25], [3.89, 5.12, 20.27], [-1.74, 7.7, 20.32], [0.87, 4.28, 21.7], [4.36, 0.13, 21.78], [3.77, 2.37, 21.75], [6.8, 6.18, 21.86], [1.53, 2.16, 22.03], [4.53, 6.46, 22.01], [2.28, 6.79, 22.09], [8.45, 1.85, 22.17], [-1.34, 4.19, 22.21], [-0.86, 8.63, 22.31], [1.69, 5.19, 23.62], [5.23, 7.7, 23.84], [5.11, 0.72, 23.88], [3.92, 5.09, 23.57], [4.39, 3.01, 23.83], [-1.73, 7.31, 23.73], [6.58, 3.23, 23.68], [2.04, 2.95, 24.12], [-0.59, 5.43, 24.03], [7.3, 1.13, 23.87], [2.31, 0.06, 45.05], [7.48, 4.14, 43.86], [-1.56, 7.53, 44.05], [-0.3, 6.07, 44.28], [6.65, 6.19, 42.58], [-1.01, 8.3, 42.47], [-0.17, 6.25, 41.07], [5.95, 5.21, 41.14], [7.42, 4.05, 41.14], [-0.95, 8.39, 39.7], [6.68, 6.23, 39.7], [7.44, 4.07, 38.29], [-1.71, 7.31, 38.29], [-0.18, 6.23, 38.29], [6.68, 6.23, 36.87], [-0.95, 8.39, 36.87], [-0.18, 6.23, 35.45], [5.92, 5.15, 35.45], [7.44, 4.07, 35.45], [-0.95, 8.39, 34.03], [6.68, 6.23, 34.03], [7.44, 4.07, 32.61], [-1.71, 7.31, 32.61], [-0.18, 6.23, 32.61], [6.7, 6.27, 31.1], [-0.94, 8.45, 31.26], [-0.18, 6.26, 29.96], [5.94, 5.16, 29.67], [7.46, 4.09, 29.88], [-1.19, 8.14, 28.66], [6.46, 5.82, 27.99], [7.48, 4.08, 25.96], [-1.74, 7.3, 27.2], [-0.28, 6.12, 27.02], [-1.11, 8.25, 25.68], [2.31, 6.53, 45.05], [1.38, 1.98, 43.86], [1.49, 5.37, 44.05], [2.75, 3.91, 44.28], [0.55, 4.03, 42.58], [2.04, 6.14, 42.47], [2.88, 4.1, 41.07], [-0.15, 3.05, 41.14], [1.32, 1.89, 41.14], [2.1, 6.23, 39.7], [0.58, 4.07, 39.7], [1.34, 1.92, 38.29], [1.34, 5.15, 38.29], [2.87, 4.07, 38.29], [0.58, 4.07, 36.87], [2.1, 6.23, 36.87], [2.87, 4.07, 35.45], [-0.18, 3.0, 35.45], [1.34, 1.92, 35.45], [2.1, 6.23, 34.03], [0.58, 4.07, 34.03], [1.34, 1.92, 32.61], [1.34, 5.15, 32.61], [2.87, 4.07, 32.61], [0.62, 4.1, 31.09], [2.14, 6.26, 31.28], [2.89, 4.1, 29.97], [-0.18, 3.03, 29.67], [1.36, 1.96, 29.73], [1.89, 5.96, 28.68], [0.26, 3.75, 27.95], [1.37, 1.92, 26.38], [1.36, 5.17, 27.19], [2.76, 3.88, 27.1], [2.0, 6.09, 25.69], [-0.74, 2.22, 45.05], [4.43, 6.29, 43.86], [7.6, 1.05, 44.05], [5.81, 8.23, 44.28], [3.6, 8.35, 42.58], [8.14, 1.82, 42.47], [5.93, 8.41, 41.07], [2.9, 7.36, 41.14], [4.37, 6.21, 41.14], [8.21, 1.92, 39.7], [3.63, 8.39, 39.7], [4.39, 6.23, 38.29], [7.44, 0.84, 38.29], [5.92, 8.39, 38.29], [3.63, 8.39, 36.87], [8.21, 1.92, 36.87], [5.92, 8.39, 35.45], [2.87, 7.31, 35.45], [4.39, 6.23, 35.45], [8.21, 1.92, 34.03], [3.63, 8.39, 34.03], [4.39, 6.23, 32.61], [7.44, 0.84, 32.61], [5.92, 8.39, 32.61], [3.65, 8.41, 31.12], [8.26, 1.94, 31.26], [5.92, 8.42, 29.98], [2.87, 7.32, 29.69], [4.41, 6.24, 29.81], [7.99, 1.65, 28.66], [3.31, 8.09, 28.04], [4.38, 6.23, 25.83], [7.43, 0.84, 27.19], [5.71, 8.13, 26.98], [8.22, 1.78, 25.73], [5.37, 4.38, 45.05], [1.38, 8.45, 43.86], [4.54, 3.21, 44.05], [5.81, 1.76, 44.28], [3.6, 1.87, 42.58], [5.09, 3.98, 42.47], [5.93, 1.94, 41.07], [2.9, 0.89, 41.14], [1.32, 8.36, 41.14], [5.16, 4.07, 39.7], [3.63, 1.92, 39.7], [1.34, 8.39, 38.29], [4.39, 3.0, 38.29], [5.92, 1.92, 38.29], [3.63, 1.92, 36.87], [5.16, 4.07, 36.87], [5.92, 1.92, 35.45], [2.87, 0.84, 35.45], [1.34, 8.39, 35.45], [5.16, 4.07, 34.03], [3.63, 1.92, 34.03], [1.34, 8.39, 32.61], [4.39, 3.0, 32.61], [5.92, 1.92, 32.61], [3.64, 1.95, 31.1], [5.18, 4.12, 31.29], [5.95, 1.91, 30.03], [2.88, 0.85, 29.69], [1.33, 8.38, 29.88], [5.02, 3.72, 28.74], [3.45, 1.49, 27.98], [1.28, 8.34, 26.25], [4.44, 3.01, 27.23], [5.79, 1.68, 26.76], [5.07, 3.99, 25.85]], "largest_force_eV_per_A": 0.021}, "notes_on_the_results": {"warnings": ["In the slab of SrTiO₃, the elements' potentials have shifted from the bulk's by amounts that differ by 0.45 eV, and their mean places its edges.", "SrTiO₃'s bare levels, and so the dipole, are those of its partly filled plane, and may be far from a real surface's. So may the line-up, where the crystals hardly bond."]}, "run_times": ["structure search with the learned potential PET-MAD and D3 (240 atoms): 619 s on 16 vCPUs (AMD EPYC).", "r²SCAN+rVV10 potentials and edges of a bulk crystal in our DFT code, 2 runs (5 to 40 atoms): 4 to 9 s each on 16 vCPUs (AMD EPYC).", "HSE06 band edges of a bulk crystal in our DFT code (40 atoms): 116 s on 60 vCPUs (AMD EPYC).", "HSE06 band edges of a bulk crystal in our DFT code (5 atoms): 5 s on 16 vCPUs (Intel Xeon).", "r²SCAN+rVV10 relaxation of a slab in our DFT code, 5 runs (100 to 240 atoms): 68 to 1,493 s each on 16 vCPUs (AMD EPYC, Intel Xeon).", "r²SCAN+rVV10 single point of a slab in our DFT code, 2 runs (240 atoms): 388 to 494 s each on 60 vCPUs (AMD EPYC, Intel Xeon).", "r²SCAN+rVV10 single point of a slab in our DFT code, 3 runs (100 to 140 atoms): 78 to 252 s each on 16 vCPUs (AMD EPYC, Intel Xeon)."]}